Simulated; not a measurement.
{"material": "Fm-3m Ba₂MgWO₆(100) on R-3m CuGaO₂(01-12)", "family": "junctions of semiconductors and insulators", "design": {"substrate": "CuGaO2", "film": "Ba2MgWO6", "fit": 1}, "method": "One abrupt interface between two stoichiometric slabs in vacuum, at 0 K, with the film strained to the substrate. Indices are on the axes of each space group's standard setting. Each crystal was relaxed beforehand in r²SCAN+rVV10 in VASP. The learned potential PET-MAD ranked its faces and endings, and with D3 chose the arrangement, and but for magnetic metals and some other magnets set the film's thinning and inner displacements and each slab's far face, which DFT holds as they are. r²SCAN+rVV10 in our DFT code (PAW, 480 eV, dipole correction) relaxed up to 6 Å on each side of the interface, and the same atoms of each slab alone, for up to three pairs of endings. The values are those of the pair with the highest work of separation less the cost of its two cuts, which is the potential's less what the bare slabs gain in DFT. Band edges are those of the unstrained bulk crystals in HSE06, plus any spin–orbit shift from r²SCAN in VASP, lined up by the atoms' potentials in each slab's middle, and followed to the interface along any field there.", "check_against_measurements": {"summary": "The valence offsets were compared with published measurements on 103 pairs, whatever face was measured, and the conduction offsets on 40, many of them derived from measured gaps. They were 0.91 and 0.93 eV off (root mean square). Half of the valence offsets were within 0.38 eV, but 19 missed by over 1 eV, and the worst by 3.9 eV. Sorted afterwards, those with a face that is said to be made neutral by a partly filled plane, or with a warning of a field, did no better than predicting no change, and those with a gap of over 6 eV were about 1.2 eV off. The work and the dipole are unchecked. About a fifth of the library was added after this comparison: most of its magnets, ordered alloys and semimetals, every crystal of over 24 atoms, and those with Pr, Nd or a noble gas.", "properties": {"valence offset": {"bar": "missed, with a mean error in a change of 0.92 eV, against a bar of 0.35 and 1.76 for predicting no change", "least_change_taken_as_resolved": "0.95 eV"}, "conduction offset": {"bar": "missed, with a mean error in a change of 0.70 eV, against a bar of 0.35 and 1.42 for predicting no change", "least_change_taken_as_resolved": "0.95 eV"}}}, "known_limit": "Our DFT code often warns that a k-mesh, which is shifted off Γ, lacks the crystal's symmetry. For 107 bulk crystals with that warning, the HSE06 gaps were within 0.1 eV of VASP's. Its effect on the slabs is untested.", "warnings": ["Nothing tests how far the two crystals would react in time, or whether this interface could be grown. Other faces, endings or oxygen contents can give very different values."], "substrate": {"formula": "CuGaO2", "space_group": "R-3m", "lattice_lengths_A": [2.96, 2.96, 17.18], "face": "(01-12)", "cells_in_the_ending": 1, "outer_planes_before_relaxing": "O, CuGa at 0.5 Å, O at 1.1 Å, O at 2.5 Å", "on_the_relaxed_bare_face": "each element's outermost atom lies at a depth of 0.0 Å for O, 0.6 Å for Cu and 0.6 Å for Ga", "hse06_gap_eV": 2.44, "r2scan_rvv10_gap_without_spin_orbit_coupling_eV": 1.27, "spin_orbit_coupling_included": true, "bare_ionisation_energy_eV": 5.92, "bare_electron_affinity_eV": 3.48}, "film": {"formula": "Ba2MgWO6", "space_group": "Fm-3m", "lattice_lengths_A": [8.076, 8.076, 8.076], "face": "(100)", "cells_in_the_ending": 1, "outer_planes_before_relaxing": "MgWO₄, Ba₂O₂ at 2.0 Å", "on_the_relaxed_bare_face": "each element's outermost atom lies at a depth of 0.0 Å for O, 0.0 Å for Mg, 0.2 Å for W and 1.9 Å for Ba", "note": "The lattice lengths are the unstrained crystal's, and the bare levels the strained film's.", "hse06_gap_eV": 4.29, "r2scan_rvv10_gap_without_spin_orbit_coupling_eV": 3.31, "spin_orbit_coupling_included": true, "bare_ionisation_energy_eV": 7.34, "bare_electron_affinity_eV": 3.05}, "fit": "1 cell of Ba₂MgWO₆(100) on 2 of CuGaO₂(01-12), with [01-1] along [2-1-10], in 35.4 Å² and 122 atoms; the film is strained by +4.7% and +3.7% in the plane and −2.5% along its normal", "values": {"valence_offset_eV": -2.21, "conduction_offset_eV": -0.36, "work_of_separation_J_per_m2": 1.6, "shortest_distance_across_A": 1.99, "interface_dipole_eV": -0.79, "alignment": "staggered (type II), with the lower conduction edge in Ba₂MgWO₆ and the higher valence edge in CuGaO₂"}, "standard_errors": {}, "definitions": {"valence_offset_eV": "The film's valence edge less the substrate's.", "conduction_offset_eV": "The film's conduction edge less the substrate's.", "work_of_separation_J_per_m2": "The energy to part the interface into two relaxed slabs, with the film still strained.", "shortest_distance_across_A": "The shortest distance between an atom of the substrate and one of the film.", "interface_dipole_eV": "How far joining raises the film's levels against the substrate's, from where a common vacuum level puts them."}, "search": ["the learned potential PET-MAD, with D3's dispersion, relaxed 30 placings of 3 pairs of endings, and has a work of separation of 1.55 J/m² for this one", "CuGaO₂ ends, before relaxing and in one cell of its face, in O, CuGa at 0.5 Å, O at 1.1 Å, O at 2.5 Å", "Ba₂MgWO₆ ends, before relaxing and in one cell of its face, in MgWO₄, Ba₂O₂ at 2.0 Å"], "other_endings": ["in the same DFT with Ba₂MgWO₆ ending in Ba₂O₂, MgWO₄ at 2.1 Å, which ranks 0.38 J/m² behind: valence offset −1.57 eV, conduction offset +0.28 eV, dipole −2.34 eV and work of separation 1.21 J/m², with a bare ionisation energy of 5.15 eV for Ba₂MgWO₆ and O–Ga nearest across (its joined cell's furthest atom, of Ga, moved 0.42 Å)", "in the same DFT with Ba₂MgWO₆ ending in BaO, MgWO₄ at 2.0 Å (the cut goes through a plane of Ba₂O₂, and leaves it partly filled, with BaO), which ranks 0.63 J/m² behind: valence offset −1.21 eV, conduction offset +0.64 eV, dipole −2.23 eV and work of separation 1.11 J/m², with a bare ionisation energy of 4.90 eV for Ba₂MgWO₆ and O–Ga nearest across (its joined cell's furthest atom, of Cu, moved 0.35 Å)"], "bonding": "shortest distance across 1.99 Å (W–O, the film's atom first); contacts within 1.17 times their covalent radii and 0.7 Å of both atoms' shortest: W–O 2.8 per nm² at 1.99 Å, O–Ga 5.7 per nm² at 2.01 Å, Mg–Cu 2.8 per nm² at 2.80 Å", "structure": {"cell_A": [[5.92, 0.0, 0.0], [0.0, 5.976, 0.0], [0.0, 0.0, 53.76]], "symbols": "O Cu Ga O O Cu Ga O O Cu Ga O O Cu Ga O O Cu Ga O O Cu Ga O O Cu Ga O O Cu Ga O O Cu Ga O O Cu Ga O O Cu Ga O O Cu Ga O O Cu Ga O O Cu Ga O O Cu Ga O O Cu Ga O O Cu Ga O O Cu Ga O O Ba Ba O Mg W O O O O O Ba Ba O Mg W O O O O O Ba Ba O Mg W O O O O O Ba Ba O Mg W O O O O O Ba Ba O Mg W O O O O", "substrate_atoms": 72, "positions_from_the_learned_potential_A": [[5.92, 1.85, 6.85], [0.0, 0.08, 7.42], [1.48, 2.86, 7.43], [2.96, 4.23, 7.8], [1.48, 2.61, 9.35], [1.48, 0.84, 9.85], [5.92, 3.85, 9.78], [1.48, 5.04, 10.32], [0.0, 3.35, 11.72], [0.0, 1.58, 12.25], [1.48, 4.57, 12.25], [2.96, 5.78, 12.78], [1.48, 4.09, 14.18], [1.48, 2.31, 14.71], [0.0, 5.3, 14.71], [1.48, 0.54, 15.24], [0.0, 4.82, 16.64], [0.0, 3.04, 17.17], [1.48, 0.06, 17.17], [2.96, 1.27, 17.69], [1.48, 5.55, 19.09], [1.48, 3.78, 19.62], [0.0, 0.79, 19.62], [1.48, 2.0, 20.15], [0.0, 0.31, 21.55], [0.0, 4.51, 22.08], [1.48, 1.52, 22.08], [2.96, 2.73, 22.58], [1.47, 1.06, 24.0], [1.46, 5.25, 24.5], [5.92, 2.29, 24.53], [1.47, 3.47, 25.0], [5.92, 1.79, 26.59], [5.92, 5.94, 26.69], [1.45, 3.08, 27.02], [2.96, 4.34, 27.3], [2.96, 1.85, 6.85], [2.96, 0.08, 7.42], [4.44, 2.86, 7.43], [0.0, 4.23, 7.8], [4.44, 2.61, 9.35], [4.44, 0.84, 9.85], [2.96, 3.85, 9.78], [4.44, 5.04, 10.32], [2.96, 3.35, 11.72], [2.96, 1.58, 12.25], [4.44, 4.57, 12.25], [5.92, 5.78, 12.78], [4.44, 4.09, 14.18], [4.44, 2.31, 14.71], [2.96, 5.3, 14.71], [4.44, 0.54, 15.24], [2.96, 4.82, 16.64], [2.96, 3.04, 17.17], [4.44, 0.06, 17.17], [5.92, 1.27, 17.69], [4.44, 5.55, 19.09], [4.44, 3.78, 19.62], [2.96, 0.79, 19.62], [4.44, 2.0, 20.15], [2.96, 0.31, 21.55], [2.96, 4.51, 22.08], [4.44, 1.52, 22.08], [5.92, 2.73, 22.58], [4.45, 1.06, 24.0], [4.46, 5.25, 24.5], [2.96, 2.3, 24.53], [4.45, 3.47, 25.0], [2.96, 1.9, 26.47], [2.96, 0.08, 26.65], [4.47, 3.08, 27.02], [5.92, 4.25, 27.24], [0.2, 0.99, 46.91], [2.77, 1.21, 46.74], [5.91, 4.41, 46.75], [2.92, 4.26, 46.79], [5.86, 1.27, 44.95], [2.95, 4.2, 44.89], [1.58, 2.82, 44.89], [4.32, 5.6, 44.87], [4.34, 2.81, 44.94], [1.59, 5.56, 44.8], [2.99, 4.16, 42.96], [5.91, 4.21, 42.9], [2.95, 1.22, 42.91], [5.9, 1.23, 42.87], [2.95, 4.2, 40.95], [5.91, 1.21, 40.95], [4.58, 5.77, 40.96], [1.32, 2.64, 40.95], [1.41, 5.85, 40.95], [4.49, 2.55, 40.95], [5.91, 1.22, 39.04], [2.95, 1.22, 38.99], [5.91, 4.2, 38.99], [2.96, 4.2, 38.94], [5.91, 1.21, 37.02], [2.95, 4.2, 37.02], [1.62, 2.78, 37.02], [4.28, 5.63, 37.02], [4.37, 2.86, 37.02], [1.53, 5.54, 37.02], [2.95, 4.2, 35.1], [5.91, 4.2, 35.05], [2.95, 1.21, 35.05], [5.92, 1.21, 35.0], [2.95, 4.21, 33.13], [5.91, 1.23, 33.09], [4.54, 5.82, 33.04], [1.37, 2.61, 33.11], [1.37, 5.82, 33.04], [4.53, 2.6, 33.11], [5.92, 1.31, 31.16], [2.95, 1.33, 31.1], [5.92, 4.2, 31.09], [2.96, 4.03, 31.12], [5.91, 1.34, 29.18], [2.96, 4.38, 29.3], [1.58, 2.83, 29.0], [4.31, 5.61, 29.36], [4.33, 2.82, 29.0], [1.6, 5.61, 29.36]], "relaxed_positions_A": [[5.92, 1.85, 6.85], [0.0, 0.08, 7.42], [1.48, 2.86, 7.43], [2.96, 4.23, 7.8], [1.48, 2.61, 9.35], [1.48, 0.84, 9.85], [5.92, 3.85, 9.78], [1.48, 5.04, 10.32], [0.0, 3.35, 11.72], [0.0, 1.58, 12.25], [1.48, 4.57, 12.25], [2.96, 5.78, 12.78], [1.48, 4.09, 14.18], [1.48, 2.31, 14.71], [0.0, 5.3, 14.71], [1.48, 0.54, 15.24], [0.0, 4.82, 16.64], [0.0, 3.04, 17.17], [1.48, 0.06, 17.17], [2.96, 1.27, 17.69], [1.48, 5.55, 19.09], [1.48, 3.78, 19.62], [0.0, 0.79, 19.62], [1.48, 2.0, 20.15], [0.0, 0.31, 21.55], [0.0, 4.51, 22.08], [1.48, 1.52, 22.08], [2.96, 2.73, 22.59], [1.47, 1.06, 24.01], [1.47, 5.25, 24.49], [5.92, 2.29, 24.52], [1.47, 3.47, 25.01], [5.92, 1.79, 26.6], [5.92, 5.95, 26.71], [1.45, 3.08, 27.02], [2.96, 4.34, 27.3], [2.96, 1.85, 6.85], [2.96, 0.08, 7.42], [4.44, 2.86, 7.43], [0.0, 4.23, 7.8], [4.44, 2.61, 9.35], [4.44, 0.84, 9.85], [2.96, 3.85, 9.78], [4.44, 5.04, 10.32], [2.96, 3.35, 11.72], [2.96, 1.58, 12.25], [4.44, 4.57, 12.25], [5.92, 5.78, 12.78], [4.44, 4.09, 14.18], [4.44, 2.31, 14.71], [2.96, 5.3, 14.71], [4.44, 0.54, 15.24], [2.96, 4.82, 16.64], [2.96, 3.04, 17.17], [4.44, 0.06, 17.17], [5.92, 1.27, 17.69], [4.44, 5.55, 19.09], [4.44, 3.78, 19.62], [2.96, 0.79, 19.62], [4.44, 2.0, 20.15], [2.96, 0.31, 21.55], [2.96, 4.51, 22.08], [4.44, 1.52, 22.08], [5.92, 2.73, 22.59], [4.45, 1.06, 24.01], [4.45, 5.25, 24.49], [2.96, 2.3, 24.53], [4.45, 3.47, 25.01], [2.96, 1.91, 26.48], [2.96, 0.09, 26.67], [4.47, 3.08, 27.02], [5.92, 4.25, 27.25], [0.21, 0.99, 46.89], [2.77, 1.21, 46.72], [5.91, 4.41, 46.73], [2.92, 4.26, 46.77], [5.86, 1.27, 44.93], [2.96, 4.2, 44.87], [1.58, 2.82, 44.87], [4.33, 5.6, 44.85], [4.34, 2.81, 44.92], [1.59, 5.56, 44.79], [3.0, 4.16, 42.94], [5.91, 4.21, 42.89], [2.95, 1.22, 42.89], [5.91, 1.23, 42.85], [2.95, 4.2, 40.93], [5.92, 1.21, 40.93], [4.59, 5.77, 40.94], [1.33, 2.64, 40.94], [1.42, 5.85, 40.93], [4.5, 2.55, 40.93], [5.92, 1.22, 39.02], [2.96, 1.22, 38.97], [5.92, 4.2, 38.97], [2.96, 4.2, 38.92], [5.91, 1.22, 37.0], [2.96, 4.2, 37.0], [1.63, 2.78, 37.0], [4.29, 5.63, 37.0], [4.38, 2.86, 37.0], [1.54, 5.54, 37.0], [2.96, 4.2, 35.08], [5.92, 4.2, 35.03], [2.96, 1.21, 35.03], [5.92, 1.21, 34.98], [2.96, 4.21, 33.1], [5.92, 1.23, 33.07], [4.54, 5.82, 33.03], [1.37, 2.61, 33.11], [1.38, 5.82, 33.03], [4.54, 2.61, 33.11], [5.92, 1.33, 31.15], [2.96, 1.34, 31.06], [5.92, 4.19, 31.06], [2.96, 4.02, 31.1], [5.92, 1.33, 29.16], [2.96, 4.4, 29.29], [1.58, 2.83, 29.0], [4.31, 5.62, 29.37], [4.34, 2.83, 29.0], [1.6, 5.62, 29.37]], "largest_force_eV_per_A": 0.01}, "notes_on_the_results": {"warnings": ["In the slab of Ba₂MgWO₆, the elements' potentials have shifted from the bulk's by amounts that differ by 0.35 eV, and their mean places its edges."]}, "run_times": ["structure search with the learned potential PET-MAD and D3 (122 atoms): 329 s on 16 vCPUs (AMD EPYC).", "r²SCAN+rVV10 potentials and edges of a bulk crystal in our DFT code, 2 runs (4 to 10 atoms): 4 to 14 s each on 16 vCPUs (AMD EPYC).", "HSE06 band edges of a bulk crystal in our DFT code, 2 runs (4 to 10 atoms): 13 to 14 s each on 16 vCPUs (AMD EPYC, Intel Xeon).", "r²SCAN+rVV10 relaxation of a slab in our DFT code, 7 runs (50 to 122 atoms): 37 to 850 s each on 16 vCPUs (AMD EPYC, Intel Xeon).", "r²SCAN+rVV10 single point of a slab in our DFT code, 7 runs (50 to 122 atoms): 16 to 478 s each on 16 vCPUs (AMD EPYC, Intel Xeon)."]}